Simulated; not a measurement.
{"material": "I-42d AgGaSe₂(101) on F-43m InP(110)", "family": "junctions of semiconductors and insulators", "design": {"substrate": "InP", "film": "AgGaSe2", "fit": 1}, "method": "One abrupt interface between two stoichiometric slabs in vacuum, at 0 K, with the film strained to the substrate. Indices are on the axes of each space group's standard setting. Each crystal was relaxed beforehand in r²SCAN+rVV10 in VASP. The learned potential PET-MAD ranked its faces and endings, and with D3 chose the arrangement, and but for magnetic metals and some other magnets set the film's thinning and inner displacements and each slab's far face, which DFT holds as they are. r²SCAN+rVV10 in our DFT code (PAW, 480 eV, dipole correction) relaxed up to 6 Å on each side of the interface, and the same atoms of each slab alone, for up to three pairs of endings. The values are those of the pair with the highest work of separation less the cost of its two cuts, which is the potential's less what the bare slabs gain in DFT. Band edges are those of the unstrained bulk crystals in HSE06, plus any spin–orbit shift from r²SCAN in VASP, lined up by the atoms' potentials in each slab's middle, and followed to the interface along any field there.", "check_against_measurements": {"summary": "The valence offsets were compared with published measurements on 103 pairs, whatever face was measured, and the conduction offsets on 40, many of them derived from measured gaps. They were 0.91 and 0.93 eV off (root mean square). Half of the valence offsets were within 0.38 eV, but 19 missed by over 1 eV, and the worst by 3.9 eV. Sorted afterwards, those with a face that is said to be made neutral by a partly filled plane, or with a warning of a field, did no better than predicting no change, and those with a gap of over 6 eV were about 1.2 eV off. The work and the dipole are unchecked. About a fifth of the library was added after this comparison: most of its magnets, ordered alloys and semimetals, every crystal of over 24 atoms, and those with Pr, Nd or a noble gas.", "properties": {"valence offset": {"bar": "missed, with a mean error in a change of 0.92 eV, against a bar of 0.35 and 1.76 for predicting no change", "least_change_taken_as_resolved": "0.95 eV"}, "conduction offset": {"bar": "missed, with a mean error in a change of 0.70 eV, against a bar of 0.35 and 1.42 for predicting no change", "least_change_taken_as_resolved": "0.95 eV"}}}, "known_limit": "Our DFT code often warns that a k-mesh, which is shifted off Γ, lacks the crystal's symmetry. For 107 bulk crystals with that warning, the HSE06 gaps were within 0.1 eV of VASP's. Its effect on the slabs is untested.", "warnings": ["Nothing tests how far the two crystals would react in time, or whether this interface could be grown. Other faces, endings or oxygen contents can give very different values."], "caution": "Some of these results are doubtful; see the notes after them.", "substrate": {"formula": "InP", "space_group": "F-43m", "lattice_lengths_A": [5.886, 5.886, 5.886], "face": "(110)", "cells_in_the_ending": 1, "outer_planes_before_relaxing": "InP, InP at 2.1 Å", "on_the_relaxed_bare_face": "each element's outermost atom lies at a depth of 0.0 Å for P and 0.7 Å for In", "hse06_gap_eV": 1.38, "r2scan_rvv10_gap_without_spin_orbit_coupling_eV": 1.06, "spin_orbit_coupling_included": true, "bare_ionisation_energy_eV": 5.62, "bare_electron_affinity_eV": 4.24}, "film": {"formula": "AgGaSe2", "space_group": "I-42d", "lattice_lengths_A": [5.982, 5.982, 10.955], "face": "(101)", "cells_in_the_ending": 1, "outer_planes_before_relaxing": "Ag, Se at 0.7 Å, Ag at 1.3 Å, Se at 2.1 Å", "on_the_relaxed_bare_face": "each element's outermost atom lies at a depth of 0.0 Å for Se, 0.5 Å for Ag and 2.2 Å for Ga", "note": "The lattice lengths are the unstrained crystal's, and the bare levels the strained film's.", "hse06_gap_eV": 1.39, "r2scan_rvv10_gap_without_spin_orbit_coupling_eV": 0.83, "spin_orbit_coupling_included": true, "bare_ionisation_energy_eV": 5.75, "bare_electron_affinity_eV": 4.36}, "fit": "2 cells of AgGaSe₂(101) on 3 of InP(110), with [010] along [001], in 73.5 Å² and 146 atoms; the film is strained by +0.0% and −1.6% in the plane and +1.0% along its normal", "values": {"valence_offset_eV": 0.07, "conduction_offset_eV": 0.07, "work_of_separation_J_per_m2": 0.65, "shortest_distance_across_A": 2.4, "interface_dipole_eV": 0.2, "alignment": "between types I and II, as the two valence edges are nearly level"}, "standard_errors": {"valence_offset_eV": 0.05, "conduction_offset_eV": 0.05, "interface_dipole_eV": 0.06, "shortest_distance_across_A": 0.05}, "definitions": {"valence_offset_eV": "The film's valence edge less the substrate's.", "conduction_offset_eV": "The film's conduction edge less the substrate's.", "work_of_separation_J_per_m2": "The energy to part the interface into two relaxed slabs, with the film still strained.", "shortest_distance_across_A": "The shortest distance between an atom of the substrate and one of the film.", "interface_dipole_eV": "How far joining raises the film's levels against the substrate's, from where a common vacuum level puts them.", "standard_errors": "Rough allowances for tied endings, a field in a slab, charge in r²SCAN's bands or a semimetal's gap on the k-mesh. They aren't statistical, and leave out the method's own error."}, "search": ["the learned potential PET-MAD, with D3's dispersion, relaxed 32 placings of 2 pairs of endings, and has a work of separation of 0.62 J/m² for this one", "InP ends, before relaxing and in one cell of its face, in InP, InP at 2.1 Å", "AgGaSe₂ ends, before relaxing and in one cell of its face, in Ag, Se at 0.7 Å, Ag at 1.3 Å, Se at 2.1 Å"], "other_endings": ["in the same DFT with AgGaSe₂ ending in Se, Ga at 0.5 Å, Se at 1.2 Å, Ga at 1.8 Å, which ranks 0.01 J/m² behind: valence offset −0.03 eV, conduction offset −0.03 eV, dipole +0.32 eV and work of separation 0.65 J/m², with a bare ionisation energy of 5.97 eV for AgGaSe₂ and Se–P nearest across (its joined cell's furthest atom, of Se, moved 0.50 Å)", "another pair of endings ties with the first, in this ranking or in the potential's alone, so its values could have come first"], "bonding": "shortest distance across 2.40 Å (Ag–P, the film's atom first); contacts within 1.17 times their covalent radii and 0.7 Å of both atoms' shortest: Ag–P 5.4 per nm² at 2.40–2.71 Å, Se–In 2.7 per nm² at 2.65–2.72 Å, Ag–In 1.4 per nm² at 3.02 Å", "structure": {"cell_A": [[0.0, 5.886, 0.0], [-12.486, 0.0, 0.0], [0.0, 0.0, 61.44]], "symbols": "In P In P In P In P In P In P In P In P In P In P In P In P In P In P In P In P In P In P In P In P In P In P In P In P In P In P In P In P In P In P In P In P In P Se Ga Se Ga Se Ag Se Ag Se Ga Se Ga Se Ag Se Ag Se Ga Se Ga Se Ag Se Ag Se Ga Se Ga Se Ag Se Ag Se Ga Se Ga Se Ag Se Ag Se Ga Se Ga Se Ag Se Ag Se Ga Se Ga Se Ag Se Ag Se Ga Se Ga Se Ag Se Ag Se Ga Se Ga Se Ag Se Ag Se Ga Se Ga Se Ag Se Ag", "substrate_atoms": 66, "positions_from_the_learned_potential_A": [[-8.33, 5.47, 7.38], [-6.24, 4.23, 6.72], [-6.24, 2.93, 8.94], [-8.32, 1.47, 9.04], [-8.32, 5.87, 11.13], [-6.24, 4.38, 11.07], [-6.24, 2.94, 13.18], [-8.32, 1.47, 13.18], [-8.32, 0.0, 15.26], [-6.24, 4.41, 15.26], [-6.24, 2.94, 17.34], [-8.32, 1.47, 17.34], [-8.32, 0.0, 19.42], [-6.24, 4.41, 19.42], [-6.24, 2.94, 21.5], [-8.32, 1.47, 21.5], [-8.37, 0.02, 23.59], [-6.26, 4.45, 23.52], [-6.3, 2.9, 25.51], [-8.35, 1.43, 25.73], [-8.26, 5.64, 27.69], [-6.2, 4.2, 27.63], [-4.16, 5.47, 7.38], [-2.08, 4.23, 6.72], [-2.08, 2.93, 8.94], [-4.16, 1.47, 9.04], [-4.16, 5.87, 11.13], [-2.08, 4.38, 11.07], [-2.08, 2.94, 13.18], [-4.16, 1.47, 13.18], [-4.16, 0.0, 15.26], [-2.08, 4.41, 15.26], [-2.08, 2.94, 17.34], [-4.16, 1.47, 17.34], [-4.16, 0.0, 19.42], [-2.08, 4.41, 19.42], [-2.08, 2.94, 21.5], [-4.16, 1.47, 21.5], [-4.12, 5.85, 23.53], [-2.06, 4.37, 23.62], [-2.05, 2.96, 25.78], [-4.16, 1.54, 25.54], [-4.22, 5.65, 27.26], [-2.11, 4.52, 27.83], [-0.0, 5.47, 7.38], [-10.41, 4.23, 6.72], [-10.4, 2.93, 8.94], [-12.48, 1.47, 9.04], [-12.48, 5.87, 11.13], [-10.4, 4.38, 11.07], [-10.41, 2.94, 13.18], [0.0, 1.47, 13.18], [0.0, 0.0, 15.26], [-10.41, 4.41, 15.26], [-10.41, 2.94, 17.34], [0.0, 1.47, 17.34], [0.0, 0.0, 19.42], [-10.41, 4.41, 19.42], [-10.41, 2.94, 21.5], [0.0, 1.47, 21.5], [-0.0, 5.88, 23.59], [-10.41, 4.4, 23.6], [-10.4, 2.97, 25.73], [-12.46, 1.49, 25.67], [-0.01, 0.08, 27.76], [-10.41, 4.32, 27.89], [-5.19, 0.13, 54.72], [-3.43, 1.16, 53.63], [-7.56, 3.07, 53.9], [-5.78, 4.45, 53.03], [-3.82, 3.11, 52.38], [-7.97, 1.69, 51.71], [-6.24, 5.71, 51.0], [-4.32, 1.49, 50.36], [-8.54, 2.98, 49.5], [-6.7, 4.45, 49.01], [-4.79, 3.14, 48.34], [-9.12, 1.51, 47.68], [-7.28, 0.03, 47.19], [-5.28, 1.51, 46.34], [-3.35, 5.74, 45.69], [-7.67, 4.46, 45.04], [-5.67, 2.98, 44.2], [-3.84, 4.45, 43.71], [-8.17, 0.2, 43.04], [-6.25, 1.51, 42.37], [-4.42, 0.03, 41.88], [-8.66, 4.46, 41.04], [-6.73, 2.8, 40.39], [-4.8, 4.46, 39.74], [-9.05, 0.03, 38.89], [-7.21, 1.51, 38.4], [-5.3, 0.2, 37.74], [-3.39, 1.51, 37.07], [-7.79, 2.98, 36.58], [-5.79, 4.46, 35.74], [-3.86, 2.8, 35.08], [-8.27, 1.62, 34.38], [-6.21, 0.15, 33.68], [-4.37, 1.58, 33.06], [-8.66, 3.19, 32.3], [-6.8, 4.72, 31.77], [-4.87, 3.23, 31.32], [-9.39, 2.97, 29.75], [-7.72, 0.5, 30.17], [-6.34, 2.42, 29.24], [-11.43, 3.07, 54.72], [-9.67, 4.1, 53.63], [-1.32, 0.13, 53.9], [-12.03, 1.5, 53.03], [-10.06, 0.17, 52.38], [-1.72, 4.63, 51.71], [-12.49, 2.77, 51.0], [-10.56, 4.44, 50.36], [-2.3, 0.03, 49.5], [-0.46, 1.51, 49.01], [-11.03, 0.2, 48.34], [-2.88, 4.45, 47.68], [-1.04, 2.98, 47.19], [-11.53, 4.46, 46.34], [-9.6, 2.8, 45.69], [-1.43, 1.52, 45.04], [-11.92, 0.03, 44.2], [-10.08, 1.51, 43.71], [-1.92, 3.14, 43.04], [-0.01, 4.45, 42.37], [-10.66, 2.98, 41.88], [-2.41, 1.51, 41.04], [-0.49, 5.74, 40.39], [-11.04, 1.52, 39.74], [-2.81, 2.98, 38.89], [-0.97, 4.45, 38.4], [-11.54, 3.14, 37.74], [-9.63, 4.45, 37.07], [-1.55, 0.03, 36.58], [-12.03, 1.51, 35.74], [-10.1, 5.74, 35.08], [-1.93, 4.47, 34.44], [-12.47, 2.92, 33.56], [-10.58, 4.38, 33.16], [-2.55, 0.1, 32.4], [-0.52, 1.28, 31.82], [-11.05, 0.0, 31.39], [-2.73, 4.38, 30.2], [-0.98, 1.88, 29.55], [-12.08, 3.96, 30.02]], "relaxed_positions_A": [[-8.33, 5.47, 7.38], [-6.24, 4.23, 6.72], [-6.24, 2.93, 8.94], [-8.32, 1.47, 9.04], [-8.32, 5.87, 11.13], [-6.24, 4.38, 11.07], [-6.24, 2.94, 13.18], [-8.32, 1.47, 13.18], [-8.32, 0.0, 15.26], [-6.24, 4.41, 15.26], [-6.24, 2.94, 17.34], [-8.32, 1.47, 17.34], [-8.32, 0.0, 19.42], [-6.24, 4.41, 19.42], [-6.24, 2.94, 21.5], [-8.32, 1.47, 21.5], [-8.36, 0.02, 23.59], [-6.26, 4.46, 23.52], [-6.3, 2.9, 25.51], [-8.35, 1.42, 25.73], [-8.25, 5.64, 27.69], [-6.2, 4.18, 27.65], [-4.16, 5.47, 7.38], [-2.08, 4.23, 6.72], [-2.08, 2.93, 8.94], [-4.16, 1.47, 9.04], [-4.16, 5.87, 11.13], [-2.08, 4.38, 11.07], [-2.08, 2.94, 13.18], [-4.16, 1.47, 13.18], [-4.16, 0.0, 15.26], [-2.08, 4.41, 15.26], [-2.08, 2.94, 17.34], [-4.16, 1.47, 17.34], [-4.16, 0.0, 19.42], [-2.08, 4.41, 19.42], [-2.08, 2.94, 21.5], [-4.16, 1.47, 21.5], [-4.12, 5.85, 23.53], [-2.06, 4.37, 23.63], [-2.05, 2.96, 25.8], [-4.17, 1.54, 25.55], [-4.23, 5.64, 27.27], [-2.11, 4.53, 27.84], [-0.0, 5.47, 7.38], [-10.41, 4.23, 6.72], [-10.4, 2.93, 8.94], [-12.48, 1.47, 9.04], [-12.48, 5.87, 11.13], [-10.4, 4.38, 11.07], [-10.41, 2.94, 13.18], [0.0, 1.47, 13.18], [0.0, 0.0, 15.26], [-10.41, 4.41, 15.26], [-10.41, 2.94, 17.34], [0.0, 1.47, 17.34], [0.0, 0.0, 19.42], [-10.41, 4.41, 19.42], [-10.41, 2.94, 21.5], [0.0, 1.47, 21.5], [-0.0, 5.88, 23.59], [-10.41, 4.4, 23.6], [-10.4, 2.98, 25.73], [-12.45, 1.49, 25.67], [0.01, 0.07, 27.77], [-10.4, 4.31, 27.89], [-5.18, 0.12, 54.74], [-3.42, 1.15, 53.64], [-7.55, 3.06, 53.91], [-5.77, 4.43, 53.04], [-3.81, 3.1, 52.39], [-7.96, 1.68, 51.73], [-6.23, 5.7, 51.01], [-4.31, 1.48, 50.37], [-8.53, 2.96, 49.51], [-6.69, 4.44, 49.02], [-4.78, 3.13, 48.35], [-9.11, 1.5, 47.69], [-7.27, 0.02, 47.2], [-5.27, 1.5, 46.35], [-3.34, 5.73, 45.7], [-7.66, 4.45, 45.05], [-5.66, 2.96, 44.21], [-3.83, 4.44, 43.72], [-8.16, 0.19, 43.05], [-6.25, 1.5, 42.38], [-4.41, 0.02, 41.9], [-8.65, 4.44, 41.05], [-6.72, 2.79, 40.4], [-4.79, 4.45, 39.75], [-9.04, 0.02, 38.9], [-7.2, 1.5, 38.42], [-5.29, 0.19, 37.75], [-3.38, 1.5, 37.08], [-7.78, 2.96, 36.59], [-5.78, 4.44, 35.75], [-3.85, 2.79, 35.1], [-8.26, 1.62, 34.39], [-6.21, 0.14, 33.69], [-4.38, 1.57, 33.08], [-8.66, 3.19, 32.3], [-6.8, 4.71, 31.78], [-4.86, 3.21, 31.35], [-9.38, 2.97, 29.75], [-7.72, 0.48, 30.19], [-6.35, 2.42, 29.28], [-11.42, 3.06, 54.74], [-9.66, 4.09, 53.64], [-1.31, 0.12, 53.91], [-12.02, 1.49, 53.04], [-10.05, 0.16, 52.39], [-1.71, 4.62, 51.73], [-12.48, 2.76, 51.01], [-10.55, 4.42, 50.37], [-2.29, 0.02, 49.51], [-0.45, 1.5, 49.02], [-11.03, 0.19, 48.35], [-2.87, 4.44, 47.69], [-1.03, 2.96, 47.2], [-11.52, 4.44, 46.35], [-9.59, 2.79, 45.7], [-1.42, 1.51, 45.05], [-11.91, 0.02, 44.21], [-10.07, 1.5, 43.72], [-1.92, 3.13, 43.05], [-0.0, 4.44, 42.38], [-10.65, 2.96, 41.9], [-2.41, 1.5, 41.05], [-0.48, 5.73, 40.4], [-11.04, 1.51, 39.75], [-2.8, 2.96, 38.9], [-0.96, 4.44, 38.42], [-11.53, 3.13, 37.75], [-9.62, 4.44, 37.08], [-1.54, 0.02, 36.59], [-12.02, 1.5, 35.75], [-10.1, 5.73, 35.1], [-1.94, 4.47, 34.44], [-12.47, 2.91, 33.57], [-10.58, 4.37, 33.17], [-2.55, 0.1, 32.4], [-0.53, 1.28, 31.84], [-11.07, 0.0, 31.41], [-2.71, 4.38, 30.22], [-0.97, 1.88, 29.55], [-12.07, 3.96, 30.0]], "largest_force_eV_per_A": 0.017}, "notes_on_the_results": {"warnings": ["The joined cell has rearranged, moving an atom of Ag in AgGaSe₂ by 1.6 Å, and another search could end elsewhere."]}, "run_times": ["structure search with the learned potential PET-MAD and D3 (146 atoms): 321 s on 16 vCPUs (AMD EPYC).", "r²SCAN+rVV10 potentials and edges of a bulk crystal in our DFT code, 2 runs (2 to 8 atoms): 7 to 13 s each on 16 vCPUs (Intel Xeon).", "HSE06 band edges of a bulk crystal in our DFT code, 2 runs (2 to 8 atoms): 15 to 19 s each on 16 vCPUs (AMD EPYC, Intel Xeon).", "r²SCAN+rVV10 relaxation of a slab in our DFT code, 5 runs (66 to 146 atoms): 71 to 561 s each on 16 vCPUs (AMD EPYC, Intel Xeon).", "r²SCAN+rVV10 single point of a slab in our DFT code, 5 runs (66 to 146 atoms): 24 to 259 s each on 16 vCPUs (AMD EPYC)."]}